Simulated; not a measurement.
{"formula": "La6IrTe5", "space_group": "C2/m", "property": "Bader charges", "method": {"name": "r²SCAN+rVV10, with Bader's analysis of the density", "program": "our DFT code", "known_error": "In our tests on over 100 crystals, our DFT code's and VASP's mean charges of an element differed by 0.01 e in the median, and by about 0.3 e at most, in perchlorates, where our DFT code's match a calculation with all the electrons."}, "notes": ["A Bader charge is not an oxidation state: in a salt it's usually smaller, and in an alloy it also counts how the atoms share the space.", "Our own script averages the atoms' charges, and gives any maximum of the density on a bond between two like atoms of a non-metal or metalloid to those atoms.", "Electrons between the atoms, as in an electride, count as an atom's unless the density has a maximum there.", "The values leave out spin–orbit coupling."], "caution": "The crystal's structure or ground state is in some doubt; see the notes after the results.", "structure": {"cell": {"a": 7.913, "b": 13.603, "c": 7.85, "beta": 109.42}, "sites": [["La", "4i", 0.2224, 0, 0.7644], ["La", "8j", 0.2257, 0.1509, 0.227], ["Ir", "2a", 0, 0, 0], ["Te", "2d", 0, 0.5, 0.5], ["Te", "4g", 0, 0.3355, 0], ["Te", "4h", 0, 0.1795, 0.5]], "relaxed_in": "r²SCAN+rVV10", "starting_structure": "a guess, made by putting other elements into another crystal's structure, and relaxing or resizing it with learned potentials"}, "values": {"mean_charges_e": {"La": 1.53, "Ir": -2.43, "Te": -1.35}, "mean_basin_volumes_Å3": {"La": 24.2, "Ir": 38.2, "Te": 43.0}}, "ground_state": {"method": "r²SCAN+rVV10", "program": "our DFT code", "energy_above_hull_meV_per_atom": 0, "magnetic_order": "ferromagnetic", "kind_of_order_is_decided_in_this_method": false}, "notes_on_the_results": {"notes": ["The remaining notes are on the crystal's structure and ground state.", "The magnetic order is undecided, since the lowest states are too close to rank with confidence. DFT often gives a metal weak moments that the real one lacks, so this one's may not be real."]}, "run_times": {"this_property": ["Our DFT code, r²SCAN+rVV10 single point with Bader charges (12 atoms, 294 k-points, spin-polarised): 2.0 min on 16 vCPUs (AMD EPYC)."]}}